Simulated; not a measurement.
{"series": "The Σ3 (110) twist boundary in CsCl type crystals", "what_changes": "the crystal", "about": "These values are gathered from the members' own records, and the series may have further members that aren't given here. A pair of members is compared in the methods that have both. The methods disagree on it if two put it in opposite orders, each by more than any stated margin, and it's otherwise too close to tell if one is within that margin. Signs are counted likewise. A percentage is null where the mean size is within the margin. Agreement between methods doesn't show that they're right.", "quantities": [{"quantity": "the boundary's energy, in J/m²", "methods_and_checks": [{"for": ["CoAl"], "about": "DFT at 0 K in the DFT code, on the lowest form that a search with potentials found, but for any that was set aside. The boundary has the crystal's own composition. The parted faces keep the boundary's repeat, with no larger reconstruction, and may keep part of the boundary. A larger repeat or a further search may find a weaker cut. Our energies of conducting compounds' boundaries have no lab check, as we found no usable measurement."}, {"for": ["IrAl", "NiAl", "RuAl"], "about": "DFT at 0 K in the DFT code, on the lowest form that a search with potentials found, but for any that was set aside. r²SCAN relaxed it, and PBEsol and RPBE are single points, scaled to their own bulk volumes. The boundary has the crystal's own composition. The parted faces keep the boundary's repeat, with no larger reconstruction, and may keep part of the boundary. A larger repeat or a further search may find a weaker cut. Our energies of conducting compounds' boundaries have no lab check, as we found no usable measurement."}], "members": [{"member": "CoAl"}, {"member": "IrAl", "r²SCAN": 0.725, "PBEsol": 0.663, "RPBE": 0.592}, {"member": "NiAl", "r²SCAN": 0.537, "PBEsol": 0.509, "RPBE": 0.446}, {"member": "RuAl", "r²SCAN": 0.697, "PBEsol": 0.672, "RPBE": 0.61}]}, {"quantity": "the work of separation, in J/m²", "methods_and_checks": [{"for": ["CoAl"], "about": "DFT at 0 K in the DFT code, on the lowest form that a search with potentials found, but for any that was set aside. The boundary has the crystal's own composition. The parted faces keep the boundary's repeat, with no larger reconstruction, and may keep part of the boundary. A larger repeat or a further search may find a weaker cut. Our energies of conducting compounds' boundaries have no lab check, as we found no usable measurement."}, {"for": ["IrAl", "NiAl", "RuAl"], "about": "DFT at 0 K in the DFT code, on the lowest form that a search with potentials found, but for any that was set aside. r²SCAN relaxed it, and PBEsol and RPBE are single points, scaled to their own bulk volumes. The boundary has the crystal's own composition. The parted faces keep the boundary's repeat, with no larger reconstruction, and may keep part of the boundary. A larger repeat or a further search may find a weaker cut. Our energies of conducting compounds' boundaries have no lab check, as we found no usable measurement."}], "members": [{"member": "CoAl"}, {"member": "IrAl", "r²SCAN": 3.18, "PBEsol": 3.36, "RPBE": 2.6}, {"member": "NiAl", "r²SCAN": 3.0, "PBEsol": 3.11, "RPBE": 2.43}, {"member": "RuAl", "r²SCAN": 4.2, "PBEsol": 4.42, "RPBE": 3.54}]}, {"quantity": "the excess volume, in Å³/Å²", "methods_and_checks": [{"for": ["CoAl"], "about": "DFT at 0 K in the DFT code, on the lowest form that a search with potentials found, but for any that was set aside. The boundary has the crystal's own composition. The parted faces keep the boundary's repeat, with no larger reconstruction, and may keep part of the boundary. A larger repeat or a further search may find a weaker cut. Our energies of conducting compounds' boundaries have no lab check, as we found no usable measurement."}, {"for": ["IrAl", "NiAl", "RuAl"], "about": "DFT at 0 K in the DFT code, on the lowest form that a search with potentials found, but for any that was set aside. r²SCAN relaxed it, and PBEsol and RPBE are single points, scaled to their own bulk volumes. The boundary has the crystal's own composition. The parted faces keep the boundary's repeat, with no larger reconstruction, and may keep part of the boundary. A larger repeat or a further search may find a weaker cut. Our energies of conducting compounds' boundaries have no lab check, as we found no usable measurement."}], "members": [{"member": "CoAl"}, {"member": "IrAl", "r²SCAN": 0.15}, {"member": "NiAl", "r²SCAN": 0.09}, {"member": "RuAl", "r²SCAN": 0.14}]}]}